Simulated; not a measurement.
{"formula": "K3OsO4(OH)2", "space_group": "P2_1/m", "property": "Bader charges", "method": {"name": "r²SCAN, with Bader's analysis of the density", "program": "our DFT code", "known_error": "In our tests on over 100 crystals, our DFT code's and VASP's mean charges of an element differed by 0.01 e in the median, and by about 0.3 e at most, in perchlorates, where our DFT code's match a calculation with all the electrons."}, "notes": ["Sites are numbered by element in the order of the structure's list, and are given only where an element's atoms differ by 0.05 e or more.", "A Bader charge is not an oxidation state: in a salt it's usually smaller, and in an alloy it also counts how the atoms share the space.", "Our own script averages the atoms' charges, and gives any maximum of the density on a bond between two like atoms of a non-metal or metalloid to those atoms.", "The values leave out spin–orbit coupling.", "The remaining notes are on the crystal's structure and ground state.", "The magnetic orders were compared without spin–orbit coupling, which is strong on Os, and can change which is lowest.", "r²SCAN can choose the wrong magnetic order, or give one to a crystal that really has none."], "caution": "The crystal's structure or ground state is in some doubt; see the notes after the results.", "values": {"mean_charges_e": {"K": 0.87, "Os": 2.73, "O": -1.08, "H": 0.57}, "charges_of_unlike_sites_e": {"O1": -0.99, "O2": -0.96, "O3": -1.25, "O4": -1.01}, "mean_basin_volumes_Å3": {"K": 19.7, "Os": 9.9, "O": 16.4, "H": 2.3}}, "structure": {"cell": {"a": 6.399, "b": 9.439, "c": 6.49, "beta": 117.56}, "sites": [["K", "2e", -0.0013, 0.25, 0.065], ["K", "4f", 0.2427, 0.5721, 0.5215], ["Os", "2e", 0.3943, 0.25, 0.8088], ["O", "2e", 0.1472, 0.25, 0.5255], ["O", "2e", 0.5221, 0.25, 0.116], ["O", "4f", 0.1802, 0.0843, 0.8448], ["O", "4f", 0.4279, 0.6121, 0.228], ["H", "4f", 0.2823, 0.0308, 0.9831]], "relaxed_in": "r²SCAN", "starting_structure": "a guess, made by putting other elements into another crystal's structure, and relaxing or resizing it with learned potentials"}, "ground_state": {"method": "r²SCAN", "program": "our DFT code", "energy_above_hull_meV_per_atom": 0, "magnetic_order": "ferromagnetic", "kind_of_order_is_decided_in_this_method": false}, "notes_on_the_results": {"notes": ["The remaining notes are on the crystal's structure and ground state.", "The magnetic order is undecided, since the lowest states are too close to rank with confidence.", "The gap depends on the order: in r²SCAN and on the same k-points, another state, with opposed spins and no net moment, has a gap that is 0.07 eV wider.", "Without a U, the gap in r²SCAN of a compound with moments on an open d shell can be several times too narrow."]}, "run_times": {"this_property": ["Our DFT code, r²SCAN single point with Bader charges (24 atoms, 120 k-points, spin-polarised): 50 s on 16 vCPUs (Intel Xeon)."]}}